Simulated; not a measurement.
{"material": "amorphous Si₄₉Al₂₈Ta₁₃Sc₁₀ oxynitride with 6% N", "family": "silicate, aluminate and oxynitride glasses", "design": {"Al": 28, "Mg": 0, "Sr": 0, "La": 0, "Y": 0, "Sc": 10, "Ta": 13, "Ti": 0, "nitrogen": 6}, "nominal_atomic_percent": {"Si": 17.37, "Al": 9.93, "Ta": 4.61, "Sc": 3.55, "O": 60.67, "N": 3.87}, "method": "One small cell of this glass, which a learned potential quenched from the melt. r²SCAN in the DFT code relaxed the atoms without spin, in a cell whose volume the potential had set, and HSE06 was run on the result. A gap lies between a cell's highest filled and lowest empty levels at Γ, so tail and defect states count. The formation energy is from the elements' crystals and O₂ and N₂ molecules, with no correction. The quench is many orders of magnitude faster than any real melt's, and the glass has no hydrogen or pores, so a deposited film may be denser or lighter. This composition may crystallise, unmix or lose nitrogen when it is really melted.", "check_against_measurements": "None of these values has been checked against measurements.", "atoms_in_the_cell": {"Al": 8, "N": 3, "O": 50, "Sc": 3, "Si": 14, "Ta": 4}, "shows_crystalline_order": false, "formation_energy_ev_per_atom": -2.904, "r2scan_gap_ev": 3.258, "hse06_gap_ev": 4.353, "relaxation": {"converged": true, "steps": 8, "energy_change_ev": -0.179, "largest_force_left_ev_per_angstrom": 0.027}, "structure_from_the_learned_potential": {"cubic_cell_side_angstrom": 10.465, "positions_angstrom": {"Al": [[5.685, 8.024, 7.32], [0.539, 7.971, 3.353], [5.428, 5.903, 9.489], [6.279, 0.106, 7.045], [1.504, 7.044, 0.664], [9.961, 4.702, 5.355], [4.139, 3.719, 5.625], [6.452, 9.095, 10.152]], "N": [[8.344, 5.322, 4.76], [4.908, 2.755, 1.361], [4.461, 5.633, 1.88]], "O": [[6.41, 4.818, 0.176], [6.701, 7.371, 4.26], [4.37, 10.119, 4.384], [9.376, 6.869, 8.462], [0.599, 0.234, 0.529], [0.25, 8.834, 7.3], [5.431, 1.808, 9.28], [4.67, 0.816, 6.758], [6.215, 9.131, 5.985], [8.787, 6.019, 0.341], [0.156, 1.513, 8.315], [3.574, 7.107, 4.128], [5.101, 8.34, 2.457], [1.259, 6.675, 2.411], [2.255, 0.478, 5.744], [6.137, 0.12, 0.586], [0.535, 4.163, 4.005], [0.196, 8.003, 10.44], [3.059, 7.786, 0.825], [8.634, 7.714, 6.075], [4.147, 7.781, 6.366], [6.796, 4.265, 2.719], [9.873, 3.776, 1.58], [9.321, 7.68, 3.601], [2.869, 2.524, 10.116], [7.872, 2.772, 4.721], [1.325, 3.991, 8.204], [3.699, 3.199, 7.257], [7.54, 1.298, 6.925], [5.708, 4.321, 5.157], [2.673, 0.261, 8.623], [6.094, 6.548, 8.051], [2.323, 6.394, 7.759], [0.92, 9.669, 3.035], [2.169, 3.552, 2.069], [0.428, 1.711, 2.784], [5.503, 7.494, 0.041], [7.46, 2.491, 0.497], [2.726, 0.997, 1.857], [6.028, 9.422, 8.437], [9.667, 3.251, 6.581], [8.091, 8.54, 10.181], [9.325, 3.697, 9.202], [3.899, 5.068, 9.266], [9.625, 0.819, 5.374], [1.344, 8.031, 4.987], [1.516, 5.579, 10.226], [0.24, 6.116, 6.253], [2.908, 5.017, 5.249], [3.865, 2.292, 4.667]], "Sc": [[0.623, 10.008, 5.529], [2.761, 5.436, 3.098], [0.785, 10.251, 9.094]], "Si": [[1.158, 0.459, 2.005], [4.492, 7.299, 1.367], [5.578, 4.378, 1.598], [10.44, 3.089, 8.141], [9.195, 7.403, 10.002], [3.201, 2.44, 1.251], [8.62, 1.933, 5.905], [8.253, 7.017, 4.619], [0.568, 3.297, 2.642], [9.905, 7.396, 7.042], [6.011, 1.714, 0.375], [2.31, 5.181, 8.897], [3.758, 0.84, 5.329], [7.111, 4.207, 4.367]], "Ta": [[3.706, 1.813, 8.501], [2.514, 6.791, 5.923], [8.489, 4.125, 0.339], [5.049, 8.333, 4.382]]}}, "structure_relaxed_by_dft": {"cubic_cell_side_angstrom": 10.465, "positions_angstrom": {"Al": [[5.749, 8.024, 7.284], [0.542, 7.939, 3.343], [5.448, 5.901, 9.459], [6.245, 0.129, 7.042], [1.5, 7.04, 0.665], [9.931, 4.704, 5.386], [4.15, 3.701, 5.61], [6.455, 9.092, 10.138]], "N": [[8.335, 5.331, 4.756], [4.91, 2.759, 1.378], [4.47, 5.643, 1.844]], "O": [[6.413, 4.811, 0.152], [6.688, 7.348, 4.277], [4.309, 10.11, 4.399], [9.393, 6.885, 8.473], [0.681, 0.186, 0.528], [0.271, 8.824, 7.266], [5.385, 1.81, 9.311], [4.63, 0.832, 6.774], [6.201, 9.167, 5.954], [8.787, 6.0, 0.343], [0.127, 1.546, 8.372], [3.583, 7.112, 4.081], [5.108, 8.36, 2.441], [1.272, 6.636, 2.41], [2.208, 0.469, 5.756], [6.132, 0.106, 0.594], [0.491, 4.097, 4.059], [0.17, 7.983, 0.037], [3.051, 7.799, 0.826], [8.622, 7.719, 6.089], [4.198, 7.768, 6.313], [6.856, 4.274, 2.652], [9.88, 3.77, 1.623], [9.326, 7.682, 3.612], [2.871, 2.529, 10.153], [7.884, 2.779, 4.712], [1.326, 3.988, 8.221], [3.7, 3.214, 7.243], [7.507, 1.322, 6.919], [5.686, 4.315, 5.052], [2.661, 0.291, 8.626], [6.103, 6.539, 8.021], [2.356, 6.37, 7.725], [0.94, 9.649, 3.054], [2.171, 3.559, 2.109], [0.425, 1.679, 2.773], [5.497, 7.494, 0.019], [7.448, 2.472, 0.484], [2.748, 1.001, 1.896], [6.042, 9.416, 8.419], [9.629, 3.274, 6.629], [8.087, 8.528, 10.164], [9.319, 3.729, 9.25], [3.91, 5.071, 9.265], [9.633, 0.845, 5.424], [1.355, 7.978, 4.974], [1.529, 5.598, 10.205], [0.206, 6.103, 6.262], [2.92, 5.033, 5.228], [3.831, 2.278, 4.669]], "Sc": [[0.597, 9.995, 5.462], [2.815, 5.47, 3.074], [0.803, 10.286, 9.091]], "Si": [[1.188, 0.432, 2.015], [4.497, 7.326, 1.338], [5.587, 4.382, 1.572], [10.418, 3.112, 8.17], [9.193, 7.388, 10.015], [3.2, 2.44, 1.289], [8.602, 1.944, 5.916], [8.247, 7.03, 4.629], [0.568, 3.269, 2.682], [9.903, 7.403, 7.041], [6.003, 1.698, 0.396], [2.33, 5.185, 8.892], [3.721, 0.831, 5.354], [7.127, 4.21, 4.327]], "Ta": [[3.675, 1.853, 8.526], [2.566, 6.799, 5.905], [8.491, 4.119, 0.398], [5.062, 8.367, 4.355]]}}, "run_times": ["a learned potential's quench at 7 K/ps in LAMMPS, 4 melts to a run, 4 runs (400 to 401 atoms): 3,809 to 6,083 s each on 4 vCPUs (AMD EPYC).", "a learned potential's quench of 6 small cells in LAMMPS (82 atoms): 232 s on 4 vCPUs (AMD EPYC).", "r²SCAN relaxation, 6 runs (81 to 82 atoms): 24 to 128 s each on 16 vCPUs (AMD EPYC, Intel Xeon).", "r²SCAN single point, 6 runs (81 to 82 atoms): 7 to 21 s each on 16 vCPUs (AMD EPYC, Intel Xeon).", "HSE06 single point, 6 runs (81 to 82 atoms): 21 to 29 s each on 16 vCPUs (Intel Xeon)."]}